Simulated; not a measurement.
{"formula": "Y2GeRuO8", "space_group": "C2", "property": "orbital make-up of the electronic states", "method": {"name": "r²SCAN, with Löwdin's projections of the states", "program": "our DFT code", "known_error": "In our tests on 61 crystals, our DFT code and VASP agreed within 0.05 eV on a centre and 1 point on a share nine times in ten, but another choice of orbitals often changes a share by 10 to 60% of itself, and typically moves a centre by 0.1 eV, or by 0.3 for an early metal's d and 0.7 for a metal's p."}, "notes": ["Our DFT code projects the states on free atoms' orbitals, made orthogonal by Löwdin's method, and our own script averages over energy, so counts and shares are approximate.", "A shell's centre is the mean energy of the middle 80% of its filled states, over all its element's atoms, and its marks are the means around their 10% and 90% points. Its count includes its share of the bonds, so a formally empty shell has one too.", "What a shell has below the lowest energy that is counted, as in the 2s bands of N, O and F, is left out, so its count can be short.", "Energies are from the valence-band top, and states are counted down to −12 eV, or −17 for Ge 4s. A shell may have gaps between its marks, so its centre is a mean and needn't be a level. Weight in a distant band can pull a mark far out, and the centre too.", "The shares of the highest filled and the lowest empty state are means over any states that are degenerate with them. Those within 0.3 eV can differ, since a flatter band nearby can outweigh that state.", "The rest of the states lies in shells that aren't named, such as most elements' outer s, or in no orbital, as between the atoms. Most metals' empty p shells aren't projected on, so their neighbours' counts and shares take in part of that weight.", "The d shell of Y is wide enough to take in part of the neighbours' states, so its weight in the filled states can be too high.", "The remaining notes are on the crystal's structure and ground state.", "r²SCAN can choose the wrong magnetic order, or give one to a crystal that really has none."], "caution": "The crystal's structure or ground state is in some doubt; see the notes after the results.", "values": {"filled_shells": {"Y 4d": {"electrons_per_atom": 1.1, "centre_eV": -3.72, "lower_mark_eV": -6.4, "upper_mark_eV": -1.6}, "Ge 4s": {"electrons_per_atom": 0.5, "centre_eV": -7.35, "lower_mark_eV": -7.7, "upper_mark_eV": -5.7}, "Ge 4p": {"electrons_per_atom": 0.9, "centre_eV": -4.44, "lower_mark_eV": -6.1, "upper_mark_eV": -3.0}, "Ru 4d": {"electrons_per_atom": 5.4, "centre_eV": -5.34, "lower_mark_eV": -6.7, "upper_mark_eV": -0.8}, "O 2p": {"electrons_per_atom": 4.9, "centre_eV": -3.2, "lower_mark_eV": -6.1, "upper_mark_eV": -1.2}}, "shares_within_0.3_eV_of_the_valence_band_top_percent": {"O 2p": 58, "Ru 4d": 36, "Y 4d": 4, "the rest": 2}, "shares_within_0.3_eV_of_the_conduction_band_bottom_percent": {"Ru 4d": 51, "O 2p": 42, "Y 4d": 4, "the rest": 4}, "shares_of_the_highest_filled_state_percent": {"O 2p": 62, "Ru 4d": 35, "Y 4d": 1, "the rest": 2}, "shares_of_the_lowest_empty_state_percent": {"Ru 4d": 57, "O 2p": 35, "Y 4d": 6, "the rest": 2}}, "structure": {"cell": {"a": 6.92, "b": 11.075, "c": 4.92, "beta": 131.24}, "sites": [["Y", "2a", 0, 0, 0], ["Y", "2b", 0, 0.2653, 0.5], ["Ge", "2a", 0, 0.5118, 0], ["Ru", "2b", 0, 0.724, 0.5], ["O", "4c", 0.1434, 0.8337, 0.4064], ["O", "4c", 0.1571, 0.4247, 0.9], ["O", "4c", 0.2183, 0.5976, 0.4112], ["O", "4c", 0.2259, 0.1712, 0.0533]], "relaxed_in": "r²SCAN", "starting_structure": "a guess, made by putting other elements into another crystal's structure, and relaxing or resizing it with learned potentials"}, "ground_state": {"method": "r²SCAN", "program": "our DFT code", "energy_above_hull_meV_per_atom": 18, "magnetic_order": "antiferromagnetic"}, "notes_on_the_results": {"notes": ["The remaining notes are on the crystal's structure and ground state.", "Without a U, the gap in r²SCAN of a compound with moments on an open d shell can be several times too narrow.", "The ground state leaves out spin–orbit coupling, which is strong on Ru, and can change or remove the moments, and with them the order and any gap."]}, "run_times": {"this_property": ["Our DFT code, r²SCAN single point with density of states (24 atoms, 100 k-points, 800-point k-mesh for the density of states, spin-polarised): 98 s on 16 vCPUs (AMD EPYC)."]}}